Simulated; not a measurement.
{"material": "amorphous Sb₂₁Se₇₉", "family": "chalcogenide glasses", "design": {"Ge": 0, "As": 0, "Sb": 21, "Si": 0, "Ga": 0, "chalcogens": {"Se": 100}}, "nominal_atomic_percent": {"Sb": 21, "Se": 79.0}, "method": "One small cell of this glass. Two learned potentials were used, both NEPs fitted to r²SCAN-D3. The second is the first, fitted further with 1,739 structures of Sb with S, Se or Te. The second quenched this cell from the melt, at the density of its own larger glasses. The first's quench, which is also among the runs, only gave the glass's own record its density. r²SCAN-D3 in the DFT code relaxed the atoms without spin, with the volume held, and HSE06 was run on the result. A gap lies between a cell's highest filled and lowest empty levels at Γ. The gap without tail states leaves about four orbitals per hundred atoms out of each band. The formation energy is from the elements' crystals, with no correction. The quench is many orders of magnitude faster than any real melt's, and the glass has no hydrogen or pores, so a deposited film may be denser or lighter. This composition may crystallise or unmix when it is really melted. The potentials' structures are approximate, which can leave the gaps a little too narrow, and the second's haven't been compared with measurements. No glass with Sb and without Ge was compared with measurements.", "check_against_measurements": "None of these values has been checked against measurements.", "atoms_in_the_cell": {"Sb": 16, "Se": 61}, "shows_crystalline_order": false, "formation_energy_ev_per_atom": -0.054, "r2scan_gap_ev": null, "r2scan_gap_without_tail_states_ev": 1.614, "hse06_gap_ev": null, "hse06_gap_without_tail_states_ev": 2.097, "relaxation": {"converged": true, "largest_force_left_ev_per_angstrom": 0.03}, "structure_from_the_learned_potential": {"cubic_cell_side_angstrom": 13.437, "positions_angstrom": {"Sb": [[0.394, 3.088, 5.112], [4.56, 4.636, 2.358], [2.132, 4.19, 10.03], [3.695, 0.121, 11.625], [9.974, 10.08, 6.463], [8.701, 10.667, 11.503], [6.431, 4.144, 12.696], [12.14, 13.245, 11.024], [12.141, 7.687, 4.12], [4.905, 8.639, 0.345], [8.959, 5.881, 3.37], [3.346, 4.93, 6.266], [10.853, 7.008, 8.205], [8.671, 7.04, 11.159], [8.647, 1.162, 11.446], [11.233, 4.048, 11.28]], "Se": [[2.164, 9.417, 8.73], [7.084, 5.386, 5.157], [5.671, 5.834, 10.721], [5.219, 1.507, 8.203], [11.936, 12.984, 7.262], [12.458, 4.804, 1.356], [9.82, 13.242, 4.262], [1.108, 5.039, 0.334], [9.947, 9.14, 4.033], [5.926, 2.472, 3.096], [6.328, 12.194, 0.785], [9.826, 12.948, 9.807], [0.779, 1.145, 0.97], [12.643, 11.572, 2.75], [9.594, 3.415, 2.71], [8.133, 3.688, 6.382], [6.609, 11.289, 2.959], [2.566, 2.463, 6.404], [4.29, 7.571, 11.503], [10.416, 1.013, 6.17], [3.373, 10.485, 12.463], [9.435, 3.042, 9.522], [1.46, 5.416, 4.514], [9.393, 5.157, 12.826], [7.735, 2.443, 1.648], [4.884, 8.356, 6.77], [1.188, 11.372, 9.579], [0.343, 11.102, 4.745], [1.512, 10.821, 0.372], [0.476, 13.101, 5.945], [7.856, 4.579, 8.555], [4.917, 12.388, 4.152], [6.222, 11.39, 10.784], [5.202, 2.068, 10.512], [10.969, 1.719, 12.633], [11.531, 11.354, 12.807], [2.685, 1.247, 2.341], [2.108, 6.051, 8.256], [1.441, 1.51, 12.15], [11.727, 0.275, 2.937], [3.147, 12.36, 2.627], [0.003, 2.775, 9.254], [6.603, 11.424, 8.449], [7.14, 0.196, 7.876], [3.006, 8.749, 3.638], [6.482, 5.998, 1.206], [8.596, 12.348, 0.125], [2.819, 7.573, 1.618], [8.606, 8.19, 7.646], [3.433, 10.194, 6.892], [13.257, 9.768, 12.533], [12.226, 8.991, 7.237], [4.003, 3.632, 0.021], [0.748, 5.841, 11.592], [12.505, 3.784, 7.318], [2.754, 13.065, 9.231], [11.099, 7.873, 10.695], [11.731, 7.045, 1.549], [10.944, 5.601, 5.1], [5.121, 8.03, 4.435], [8.176, 8.645, 13.127]]}}, "structure_relaxed_by_dft": {"cubic_cell_side_angstrom": 13.437, "positions_angstrom": {"Sb": [[0.611, 3.138, 5.125], [4.931, 4.605, 2.677], [2.178, 3.683, 9.873], [3.429, 12.402, 11.407], [10.906, 10.12, 5.996], [8.727, 10.797, 11.182], [6.907, 4.074, 13.066], [12.303, 0.32, 11.011], [12.806, 7.504, 3.768], [3.876, 9.08, 13.035], [9.446, 5.72, 3.154], [3.605, 4.799, 6.375], [10.913, 7.005, 7.783], [8.01, 7.155, 10.983], [8.797, 1.719, 11.014], [11.406, 4.878, 11.34]], "Se": [[2.25, 9.116, 9.292], [7.792, 6.041, 5.193], [5.84, 5.75, 11.337], [4.903, 1.376, 8.767], [12.091, 13.419, 7.292], [12.406, 4.664, 0.851], [9.011, 0.174, 5.346], [1.191, 4.012, 0.291], [10.582, 8.862, 3.675], [6.247, 2.581, 3.778], [5.982, 12.466, 0.126], [10.093, 13.329, 9.652], [1.621, 12.942, 1.56], [11.967, 12.892, 3.055], [9.766, 3.124, 3.034], [7.597, 3.948, 6.271], [6.183, 11.001, 1.964], [2.699, 2.375, 6.538], [3.907, 7.973, 10.649], [10.761, 1.506, 5.974], [1.441, 9.854, 12.383], [9.832, 3.654, 9.317], [1.846, 5.367, 4.553], [9.411, 5.876, 12.752], [7.832, 2.182, 2.099], [4.344, 8.163, 6.416], [0.026, 11.704, 9.753], [13.408, 11.504, 4.395], [0.172, 10.061, 0.956], [0.595, 13.104, 6.017], [7.72, 4.483, 8.555], [6.124, 12.457, 3.782], [6.491, 10.919, 9.837], [4.857, 1.197, 11.111], [10.582, 2.203, 12.741], [11.343, 12.64, 13.175], [2.874, 0.838, 3.103], [2.335, 5.772, 8.425], [1.876, 0.475, 12.886], [9.792, 12.351, 3.376], [3.871, 12.61, 4.398], [13.196, 2.922, 9.12], [7.027, 11.852, 7.767], [7.065, 0.754, 8.108], [2.76, 8.747, 2.885], [6.904, 5.849, 1.547], [8.29, 12.665, 13.019], [3.076, 7.135, 1.214], [9.238, 9.01, 7.688], [3.493, 10.134, 7.644], [11.592, 10.286, 13.241], [12.825, 8.539, 6.825], [4.517, 3.298, 0.503], [1.655, 5.364, 11.862], [12.661, 4.123, 7.173], [1.958, 12.951, 9.293], [11.745, 7.285, 10.195], [12.593, 6.99, 1.101], [11.708, 5.284, 4.542], [4.736, 8.897, 4.268], [7.479, 9.036, 12.693]]}}, "notes_on_the_results": {"why_null": "Values of r2scan_gap_ev and hse06_gap_ev that aren't known to be sound are left out."}, "run_times": ["the first learned potential's quench at 0.5 K/ps in LAMMPS, 4 melts to a run, 4 runs (400 atoms): 5,734 to 6,697 s each on 4 vCPUs (AMD EPYC).", "the second learned potential's quench at 0.5 K/ps in LAMMPS, 16 melts to a run: 6,001 s on 16 vCPUs (AMD EPYC).", "the second learned potential's quench of small cells in LAMMPS, 6 cells to a run: 129 s on 8 vCPUs (AMD EPYC).", "r²SCAN-D3 relaxation of the atoms in the DFT code, 6 cells to a run: 391 s on 16 vCPUs (AMD EPYC).", "HSE06 single point, 6 cells to a run: 389 s on 16 vCPUs (Intel Xeon).", "r²SCAN-D3 single point, 6 cells to a run: 84 s on 16 vCPUs (Intel Xeon)."]}